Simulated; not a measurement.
{"series": "Adsorption of HNMe2 on bare Al₂O₃", "what_changes": "its form and face", "about": "These values are gathered from the members' own records, and the series may have further members that aren't given here. A pair of members is compared in the methods that have both. The methods disagree on it if two put it in opposite orders, each by more than any stated margin, and it's otherwise too close to tell if one is within that margin. Signs are counted likewise. A percentage is null where the mean size is within the margin. Agreement between methods doesn't show that they're right.", "quantities": [{"quantity": "adsorption energy, in eV", "methods_and_checks": ["Plane-wave PAW DFT, with one adsorbate in a periodic slab's cell. A learned potential proposed the poses, r²SCAN+rVV10 relaxed the best, and the other functionals took its lowest structure, which they relaxed again on metals and left as it was elsewhere, so another form may be lower in them. Each value is for the lowest structure found in which the adsorbate stays whole, counted from the clean slab and the free adsorbate, and is negative for binding. A member that reacted in every start, or in effect in its lowest structure, is missing. Reactions weren't searched for and no barrier was calculated, so a member with no remark on a lower product may be only metastable too. Members can also differ in their cell, as each one's coverage shows, and unlike surfaces in their slab's thickness and in how fully they're ended."], "members": [{"member": "bare α-Al₂O₃(0001)", "note": "0.7 per nm²; N bonded to the surface's Al at 1.96 Å", "r²SCAN+rVV10": -2.2, "rev-vdW-DF2": -2.02, "RPBE-D3": -1.97, "HSE06-D3": -2.25, "ωB97M-V": -2.2}, {"member": "bare α-Al₂O₃(1-102)", "note": "0.8 per nm²; N bonded to the surface's Al at 2.00 Å, hydrogen-bonded", "r²SCAN+rVV10": -2.02, "rev-vdW-DF2": -1.87, "RPBE-D3": -1.84, "HSE06-D3": -2.03, "ωB97M-V": -2.05}, {"member": "bare amorphous Al₂O₃", "note": "0.9 per nm²; N bonded to the surface's Al at 1.99 Å; its class is unchecked against measurements. ", "r²SCAN+rVV10": -1.91, "rev-vdW-DF2": -1.76, "RPBE-D3": -1.7, "HSE06-D3": -1.88, "ωB97M-V": -1.88}], "agreement": {"margin": 0.05, "all methods": {"on_each_member's_sign": {"agree": 3, "disagree": 0}, "on_each_pair's_order": {"agree": 3, "disagree": 0}}, "rev-vdW-DF2 against r²SCAN+rVV10": {"on_each_member's_sign": {"agree": 3, "disagree": 0}, "on_each_pair's_order": {"agree": 3, "disagree": 0}, "mean_difference": 0.16, "mean_absolute_difference_as_percent_of_the_mean_size": 7.8, "mean_absolute_difference_in_changes_between_members_as_percent_of_their_mean_size": 10.3}, "RPBE-D3 against r²SCAN+rVV10": {"on_each_member's_sign": {"agree": 3, "disagree": 0}, "on_each_pair's_order": {"agree": 3, "disagree": 0}, "mean_difference": 0.207, "mean_absolute_difference_as_percent_of_the_mean_size": 10.1, "mean_absolute_difference_in_changes_between_members_as_percent_of_their_mean_size": 17.2}, "HSE06-D3 against r²SCAN+rVV10": {"on_each_member's_sign": {"agree": 3, "disagree": 0}, "on_each_pair's_order": {"agree": 3, "disagree": 0}, "mean_difference": -0.01, "mean_absolute_difference_as_percent_of_the_mean_size": 1.5, "mean_absolute_difference_in_changes_between_members_as_percent_of_their_mean_size": 27.6}, "ωB97M-V against r²SCAN+rVV10": {"on_each_member's_sign": {"agree": 3, "disagree": 0}, "on_each_pair's_order": {"agree": 3, "disagree": 0}, "mean_difference": 0.0, "mean_absolute_difference_as_percent_of_the_mean_size": 1.0, "mean_absolute_difference_in_changes_between_members_as_percent_of_their_mean_size": 20.7}}}]}